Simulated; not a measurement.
{"material": "amorphous Al₄₃Si₃₉Y₁₈ oxide", "family": "silicate, aluminate and oxynitride glasses", "design": {"Al": 43, "Mg": 0, "Sr": 0, "La": 0, "Y": 18, "Sc": 0, "Ta": 0, "Ti": 0, "nitrogen": 0}, "nominal_atomic_percent": {"Al": 15.96, "Si": 14.47, "Y": 6.68, "O": 62.89}, "method": "One small cell of this glass, which a learned potential quenched from the melt. r²SCAN in the DFT code relaxed the atoms without spin, in a cell whose volume the potential had set, and HSE06 was run on the result. A gap lies between a cell's highest filled and lowest empty levels at Γ, so tail and defect states count. The formation energy is from the elements' crystals and O₂ and N₂ molecules, with no correction. The quench is many orders of magnitude faster than any real melt's, and the glass has no hydrogen or pores, so a deposited film may be denser or lighter. This composition may crystallise or unmix when it is really melted.", "check_against_measurements": "None of these values has been checked against measurements.", "atoms_in_the_cell": {"Al": 13, "O": 51, "Si": 12, "Y": 5}, "shows_crystalline_order": false, "formation_energy_ev_per_atom": -3.156, "r2scan_gap_ev": 4.804, "hse06_gap_ev": 5.872, "relaxation": {"converged": true, "steps": 18, "energy_change_ev": -0.096, "largest_force_left_ev_per_angstrom": 0.012}, "structure_from_the_learned_potential": {"cubic_cell_side_angstrom": 10.21, "positions_angstrom": {"Al": [[9.991, 4.804, 8.875], [2.299, 7.718, 1.68], [3.472, 1.884, 5.763], [5.585, 7.371, 7.842], [1.561, 10.103, 5.375], [7.211, 10.146, 8.119], [6.462, 7.985, 0.32], [0.209, 0.194, 8.013], [6.309, 7.874, 3.492], [6.996, 5.845, 5.894], [3.27, 9.66, 7.98], [2.748, 1.874, 2.569], [8.525, 7.683, 8.409]], "O": [[2.244, 8.129, 3.356], [1.215, 8.311, 5.724], [9.895, 6.554, 8.463], [2.411, 1.606, 4.321], [0.378, 3.916, 0.144], [0.196, 1.359, 9.318], [2.439, 2.727, 9.427], [6.433, 9.712, 3.737], [1.548, 9.251, 8.25], [1.31, 1.907, 1.536], [1.321, 4.733, 7.954], [5.232, 6.123, 6.327], [4.052, 0.294, 9.285], [3.66, 4.96, 8.905], [2.769, 6.411, 5.46], [7.47, 3.017, 0.8], [9.107, 8.366, 2.457], [3.089, 3.143, 6.879], [6.537, 9.897, 6.519], [3.099, 0.24, 6.376], [5.986, 3.854, 9.063], [0.41, 0.883, 6.362], [7.619, 1.595, 5.124], [8.628, 9.398, 4.867], [5.112, 2.183, 5.394], [9.348, 3.748, 3.381], [7.233, 6.538, 4.302], [8.535, 3.914, 8.618], [2.94, 3.637, 2.565], [6.419, 3.026, 3.309], [2.795, 6.008, 1.754], [6.48, 8.669, 8.793], [7.104, 4.121, 5.632], [7.231, 1.5, 8.854], [0.588, 10.165, 3.83], [3.395, 8.757, 0.894], [6.442, 7.176, 1.893], [0.628, 6.139, 3.974], [4.547, 5.288, 3.774], [5.642, 6.507, 9.507], [5.007, 4.714, 1.158], [8.695, 0.775, 2.748], [5.869, 9.656, 0.867], [0.771, 7.561, 0.819], [8.898, 9.432, 8.062], [3.899, 8.001, 7.773], [9.127, 5.851, 1.52], [7.374, 6.86, 7.292], [4.794, 7.8, 4.353], [4.105, 1.065, 1.739], [8.314, 7.81, 0.029]], "Si": [[3.862, 4.931, 2.321], [1.036, 2.384, 0.001], [5.074, 4.985, 9.724], [4.267, 10.059, 0.606], [9.34, 9.634, 3.391], [1.615, 7.248, 4.523], [9.424, 7.4, 1.183], [7.205, 10.171, 5.108], [2.653, 3.815, 8.244], [7.396, 3.04, 9.37], [6.475, 2.829, 4.931], [4.333, 6.418, 4.978]], "Y": [[7.439, 4.912, 2.588], [9.823, 2.001, 4.442], [1.782, 7.094, 7.629], [6.712, 1.28, 1.952], [0.696, 4.728, 2.303]]}}, "structure_relaxed_by_dft": {"cubic_cell_side_angstrom": 10.21, "positions_angstrom": {"Al": [[9.984, 4.792, 8.842], [2.296, 7.767, 1.704], [3.417, 1.887, 5.708], [5.59, 7.368, 7.82], [1.423, 9.92, 5.571], [7.206, 10.129, 8.076], [6.435, 7.999, 0.322], [0.176, 0.178, 8.101], [6.283, 7.919, 3.49], [6.999, 5.859, 5.895], [3.276, 9.678, 7.944], [2.767, 1.985, 2.547], [8.519, 7.672, 8.445]], "O": [[2.178, 8.084, 3.401], [1.123, 8.136, 5.784], [9.898, 6.55, 8.482], [2.335, 1.874, 4.28], [0.329, 3.931, 0.119], [0.144, 1.32, 9.42], [2.377, 2.694, 9.442], [6.481, 9.735, 3.714], [1.553, 9.24, 8.218], [1.262, 2.022, 1.6], [1.336, 4.72, 7.95], [5.25, 6.143, 6.306], [4.055, 0.312, 9.244], [3.662, 4.922, 8.911], [2.8, 6.367, 5.452], [7.537, 2.935, 0.707], [9.131, 8.356, 2.521], [3.082, 3.076, 6.917], [6.527, 9.848, 6.484], [3.032, 0.215, 6.301], [6.025, 3.879, 9.023], [0.358, 0.843, 6.449], [7.624, 1.598, 5.124], [8.654, 9.403, 4.912], [5.088, 2.173, 5.375], [9.35, 3.715, 3.369], [7.237, 6.604, 4.324], [8.56, 3.876, 8.519], [2.972, 3.73, 2.475], [6.416, 2.971, 3.266], [2.84, 6.086, 1.726], [6.487, 8.661, 8.786], [7.085, 4.16, 5.478], [7.232, 1.512, 8.711], [0.654, 10.113, 3.945], [3.352, 8.832, 0.895], [6.395, 7.224, 1.899], [0.646, 6.003, 4.011], [4.607, 5.344, 3.725], [5.617, 6.52, 9.488], [5.05, 4.743, 1.131], [8.816, 0.776, 2.796], [5.854, 9.695, 0.842], [0.756, 7.563, 0.86], [8.884, 9.404, 8.086], [3.907, 8.019, 7.752], [9.105, 5.855, 1.581], [7.386, 6.833, 7.318], [4.775, 7.846, 4.36], [4.072, 1.124, 1.692], [8.304, 7.816, 0.067]], "Si": [[3.903, 5.012, 2.274], [0.98, 2.401, 0.041], [5.095, 4.981, 9.706], [4.257, 10.115, 0.588], [9.397, 9.619, 3.457], [1.597, 7.14, 4.541], [9.411, 7.4, 1.231], [7.227, 10.175, 5.099], [2.647, 3.772, 8.262], [7.419, 3.02, 9.294], [6.456, 2.793, 4.888], [4.353, 6.444, 4.954]], "Y": [[7.487, 4.915, 2.758], [9.947, 2.0, 4.446], [1.826, 7.046, 7.679], [6.828, 1.273, 1.925], [0.708, 4.689, 2.27]]}}, "run_times": ["a learned potential's quench at 7 K/ps in LAMMPS, 4 melts to a run, 4 runs (396 to 399 atoms): 3,021 to 3,450 s each on 4 vCPUs (AMD EPYC, Intel Xeon).", "a learned potential's quench of 6 small cells in LAMMPS (81 atoms): 193 s on 4 vCPUs (AMD EPYC).", "r²SCAN relaxation, 6 runs (78 to 81 atoms): 30 to 88 s each on 16 vCPUs (Intel Xeon).", "r²SCAN single point, 6 runs (78 to 81 atoms): 8 to 12 s each on 16 vCPUs (AMD EPYC, Intel Xeon).", "HSE06 single point, 6 runs (78 to 81 atoms): 14 to 27 s each on 16 vCPUs (AMD EPYC, Intel Xeon)."]}